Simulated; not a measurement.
{"property": "local vibrational modes of a defect", "host": "α-Al₂O₃", "formula": "Al2O3", "defect": "N on a site of O paired with N on a site of O", "symbol": "N_O–N_O", "charge": "+2", "space_group_of_the_host": "R-3c", "series": ["Local modes of N on a site of O paired with another defect, in α-Al₂O₃", "Local modes of N_O–N_O in α-Al₂O₃, by charge", "Local modes of N_O–N_O(+2) across hosts"], "method": "Every value is calculated by DFT, and not measured, in the plane-wave PAW program VASP 6.6.1, and is in the meta-GGA r²SCAN unless it's under another method's name. The cell has 80 sites, on the lattice of r²SCAN in our DFT code, with one mean-value k-point, a cutoff of 500 eV and the PAW files Al, N_GW_new and O_GW_new. Its charge has a uniform background, and its forces no correction for that. Each run began with a rough one in PBEsol, from neutral atoms, whose mismatch in charge can set off a BRMIX warning there. The form and spin that it starts from were the lowest at this charge in HSE06, in a search of many sites, shapes and spins in our DFT code, on an earlier build, in which this charge is stable for some Fermi levels. That leaves out states whose carrier spreads into the host's bands. Such a search misses a lower form in about 4% of cases. r²SCAN relaxed that start, and moved each light atom (N#2 and N#1) by ±0.02 Å along three axes. The other force constants began as the perfect supercell's in r²SCAN, with guessed springs for new bonds. Those that a local mode needs were then calculated, by further moves along it, until at least 95% of it lay along calculated moves. That analysis is by our own code. To compare methods, the screened hybrid HSE06 and the GGAs PBEsol and RPBE were each set to relax the defect in that cell, and to move it there along the highest of those modes, up to three (only the highest of a degenerate set), allowing for a small change in their shape. All keep that one lattice. Each method's own would change its values. There is no dispersion term, spin–orbit coupling, temperature or zero-point expansion of the lattice.", "lab_check": "For modes of heavier atoms, r²SCAN passed a check against 45 measured lines in semiconductors, with none in an oxide. It found no mode for one. Its harmonic values of the rest were 2.0% off on average and 9% at worst, and its changes between defects in one host were 8% off, with the right sign in 269 of the 270 that were over 3%. HSE06 was about 2% off, and PBEsol and RPBE 3 to 4% too low. Over both H and heavier atoms, 45 isotope shifts were 4.6% off. Most of the measured lines were read in abstracts, reviews and tables, and no mode in a gap of the host's bands was among them.", "known_error": "In 95 defects in oxides, nitrides and other crystals with wide gaps, a cell of about twice this size changed local modes by 0.5% on average and 2.6% at most, but for one that relaxed otherwise. A 2×2×2 k-mesh changed those of about 120 defects by 0.2% on average and 3% at most. Harder PAW files at 950 eV changed 115 defects' modes by 0.5% on average and 7% at most. Moving every atom changed three defects' by at most 0.2%. A mode near a band's edge can count as local in one cell and not in another, and one can be missed if it's weakly localised, above all in a gap, or if it lies mostly on a displaced neighbour. Under 1,000 cm⁻¹ HSE06's values, which come from its forces, are now and then rough. ", "definitions": "A local mode here lies outside the perfect crystal's phonon bands (over 1% above their top, or in a gap and 2.5% clear of them), and has at least 30% of its kinetic energy on the light atoms and their neighbours. The defect's other atoms may have modes of their own, which are given apart, and only where they were calculated and lie over 2% above the bands. The point group is that of the atoms within about 3 Å of the defect, to 0.05 Å. Modes that it makes degenerate are given as one, at their mean, since the cell's shape and its k-points can split them, and can lower the point group too. Wavenumbers are harmonic unless they're called anharmonic, and are for each element's commonest isotope. Whether a mode shows in infrared absorption or Raman scattering isn't calculated. A light atom's force constants and own wavenumbers are with every other atom held, along its three principal axes, and aren't lines of a spectrum. Its quartiles are those of the wavenumbers among which its kinetic energy along that axis is shared once all atoms move. Inside the host's bands these are rough, since they rest mostly on the perfect crystal's force constants, and are no sharp lines. A small v is a vacancy.", "structure_in_r²SCAN": {"shape": "One N lies 0.89 Å from a 4-fold site of O, with 1 N at 1.29 Å, 3 Al at 1.93 to 2.24 Å and 1 O at 2.47 Å. One N lies 0.66 Å from a 4-fold site of O, with 1 N at 1.29 Å, 3 Al at 1.99 to 2.11 Å and 3 O at 2.47 to 2.56 Å. Those two atoms are 1.29 Å apart.", "point_group": "C1", "atoms_Å": {"N#1": "0.000 0.000 0.000", "N#2": "-0.387 -0.695 -1.021", "Al#3": "1.395 -1.321 -0.195", "Al#4": "-1.250 0.411 -2.431", "Al#5": "-1.328 0.234 1.518", "Al#6": "-1.262 -2.560 -0.563", "Al#7": "1.234 1.679 -0.809"}, "largest_force_left_eV/Å": 0.008}, "electrons_in_r²SCAN": {"net_spin_μB": 2, "moments_in_the_atoms'_spheres_μB": {"N#1": 0.6, "N#2": 0.6}, "least_gap_within_one_spin_at_the_k_point_eV": 2.54, "energies_of_other_net_spins_above_it_unrelaxed_eV": {"0 μB, with every electron paired (opposed spins weren't tried, and may lie lower)": 0.93, "4 μB": 7.21}}, "top_of_the_host's_phonon_bands_in_r²SCAN": "877 cm⁻¹, from the force constants of a perfect cell of 190 sites. Those lack the long-range field of the longest longitudinal optical waves, which may lie higher, or in a gap. Without that field a gap among the optical bands can also close, and a mode in it then isn't listed.", "local_modes": [{"r²SCAN_wavenumber_cm⁻¹": 1350, "degeneracy": 1, "lies": "54% above the host's phonon bands", "motion": "It mainly stretches N#1–N#2.", "shares_of_its_kinetic_energy": {"N#2": 0.5, "N#1": 0.5}, "moves_for_a_longest_of_1": {"N#1": "0.27 0.54 0.80", "N#2": "-0.31 -0.50 -0.81"}, "changes_of_bonds_with_those_moves": {"N#1–N#2": 2.0, "N#2–Al#4": -0.44, "N#2–Al#3": 0.47, "N#2–Al#6": -0.39, "N#1–Al#3": 0.29, "N#1–Al#5": -0.48, "N#1–Al#7": -0.26}, "direction_of_N#2's_move": "36° from the c axis", "isotopes_in_r²SCAN": [{"change": "¹⁵N in place of ¹⁴N at N#2 and N#1", "wavenumber_cm⁻¹": 1305, "shift_cm⁻¹": -45.6}], "by_method_cm⁻¹": {"r²SCAN": 1350, "HSE06": 1452, "PBEsol": 1346, "RPBE": 1311, "r²SCAN with harder PAW files at 950 eV": 1361}, "methods'_range_as_%_of_their_mean": 10.3}], "light_atoms_in_r²SCAN": [{"atom": "N#2", "neighbours_Å": {"N#1": 1.294, "Al#4": 1.989, "Al#3": 2.062, "Al#6": 2.11}, "principal_axes": [{"axis": "-0.34 -0.46 -0.82", "force_constant_eV/Å²": 49.1, "own_wavenumber_cm⁻¹": 976, "quartiles_cm⁻¹": [210, 850, 1350]}, {"axis": "0.15 -0.89 0.44", "force_constant_eV/Å²": 16.2, "own_wavenumber_cm⁻¹": 560, "quartiles_cm⁻¹": [510, 570, 610]}, {"axis": "0.93 -0.03 -0.37", "force_constant_eV/Å²": 11.1, "own_wavenumber_cm⁻¹": 464, "quartiles_cm⁻¹": [360, 460, 550]}]}, {"atom": "N#1", "neighbours_Å": {"N#2": 1.294, "Al#3": 1.931, "Al#5": 2.031, "Al#7": 2.235}, "principal_axes": [{"axis": "-0.23 -0.54 -0.81", "force_constant_eV/Å²": 48.8, "own_wavenumber_cm⁻¹": 973, "quartiles_cm⁻¹": [210, 820, 1350]}, {"axis": "-0.97 0.18 0.15", "force_constant_eV/Å²": 16.3, "own_wavenumber_cm⁻¹": 562, "quartiles_cm⁻¹": [470, 570, 660]}, {"axis": "-0.06 -0.82 0.57", "force_constant_eV/Å²": 12.1, "own_wavenumber_cm⁻¹": 485, "quartiles_cm⁻¹": [360, 470, 550]}]}], "bonds_by_method_Å": {"N#1–N#2": {"r²SCAN": 1.294, "HSE06": 1.279, "PBEsol": 1.297, "RPBE": 1.306, "r²SCAN with harder PAW files at 950 eV": 1.294}}, "host_crystal": {"primitive_cell_Å": ["-4.7596 0.0000 0.0000", "2.3798 -4.1219 0.0000", "-2.3798 1.3740 4.3321"], "supercell_matrices": {"80 sites": [[-2, -2, 0], [-2, 0, 0], [0, 0, -2]]}}, "run_times": ["r²SCAN relaxation, force constants and local modes, in VASP, in the small cell (80 atoms): 1,558 s on 16 vCPUs (AMD EPYC).", "HSE06 relaxation and displacements, in VASP, in the small cell (80 atoms): 1,195 s on 32 vCPUs (AMD EPYC).", "PBEsol relaxation and displacements, in VASP, in the small cell (80 atoms): 363 s on 16 vCPUs (AMD EPYC).", "RPBE relaxation and displacements, in VASP, in the small cell (80 atoms): 356 s on 16 vCPUs (AMD EPYC).", "r²SCAN relaxation and displacements, in VASP, in the small cell, with harder PAW files at 950 eV (80 atoms): 1,012 s on 16 vCPUs (AMD EPYC).", "r²SCAN single point at another spin, in VASP, in the small cell, 2 runs (80 atoms): 84 to 138 s each on 16 vCPUs (AMD EPYC)."]}